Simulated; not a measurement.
{"material": "P-4m2 AlInP₂(100) [zincblende (110)] on Ibam Ba₂ZnAs₂(010)", "family": "junctions of semiconductors and insulators", "design": {"substrate": "Ba2ZnAs2", "film": "AlInP2", "fit": 1}, "method": "One abrupt interface between two stoichiometric slabs in vacuum, at 0 K, with the film strained to the substrate. Indices are on the axes of each space group's standard setting. Each crystal was relaxed beforehand in r²SCAN+rVV10 in VASP. The learned potential PET-MAD ranked its faces and endings, and with D3 chose the arrangement, and but for magnetic metals and some other magnets set the film's thinning and inner displacements and each slab's far face, which DFT holds as they are. r²SCAN+rVV10 in our DFT code (PAW, 480 eV, dipole correction) relaxed up to 6 Å on each side of the interface, and the same atoms of each slab alone, for up to three pairs of endings. The values are those of the pair with the highest work of separation less the cost of its two cuts, which is the potential's less what the bare slabs gain in DFT. Band edges are those of the unstrained bulk crystals in HSE06, plus any spin–orbit shift from r²SCAN in VASP, lined up by the atoms' potentials in each slab's middle, and followed to the interface along any field there.", "check_against_measurements": {"summary": "The valence offsets were compared with published measurements on 103 pairs, whatever face was measured, and the conduction offsets on 40, many of them derived from measured gaps. They were 0.91 and 0.93 eV off (root mean square). Half of the valence offsets were within 0.38 eV, but 19 missed by over 1 eV, and the worst by 3.9 eV. Sorted afterwards, those with a face that is said to be made neutral by a partly filled plane, or with a warning of a field, did no better than predicting no change, and those with a gap of over 6 eV were about 1.2 eV off. The work and the dipole are unchecked. About a fifth of the library was added after this comparison: most of its magnets, ordered alloys and semimetals, every crystal of over 24 atoms, and those with Pr, Nd or a noble gas.", "properties": {"valence offset": {"bar": "missed, with a mean error in a change of 0.92 eV, against a bar of 0.35 and 1.76 for predicting no change", "least_change_taken_as_resolved": "0.95 eV"}, "conduction offset": {"bar": "missed, with a mean error in a change of 0.70 eV, against a bar of 0.35 and 1.42 for predicting no change", "least_change_taken_as_resolved": "0.95 eV"}}}, "known_limit": "Our DFT code often warns that a k-mesh, which is shifted off Γ, lacks the crystal's symmetry. For 107 bulk crystals with that warning, the HSE06 gaps were within 0.1 eV of VASP's. Its effect on the slabs is untested.", "warnings": ["Under this face, AlInP₂'s ordered cell has planes with unlike shares of In and Al, where a random alloy's are alike. So its bare levels and the values belong to this ordering and ending, and needn't be the alloy's.", "AlInP₂ is a small ordered cell, which stands for a crystal whose mixed atoms are usually disordered. Its gap and band edges may differ from a random one's by a few tenths of an eV.", "Nothing tests how far the two crystals would react in time, or whether this interface could be grown. Other faces, endings or oxygen contents can give very different values."], "substrate": {"formula": "Ba2ZnAs2", "space_group": "Ibam", "lattice_lengths_A": [6.881, 13.437, 6.543], "face": "(010)", "cells_in_the_ending": 1, "outer_planes_before_relaxing": "Ba₂, As₂ at 0.4 Å, Zn₂ at 1.9 Å", "on_the_relaxed_bare_face": "each element's outermost atom lies at a depth of 0.0 Å for Ba, 0.4 Å for As and 1.9 Å for Zn", "hse06_gap_eV": 1.12, "r2scan_rvv10_gap_without_spin_orbit_coupling_eV": 0.87, "spin_orbit_coupling_included": true, "bare_ionisation_energy_eV": 2.95, "bare_electron_affinity_eV": 1.84}, "film": {"formula": "AlInP2", "space_group": "P-4m2", "lattice_lengths_A": [4.0, 4.0, 5.688], "face": "(100)", "cells_in_the_ending": 1, "outer_planes_before_relaxing": "InP, AlP at 2.0 Å", "on_the_relaxed_bare_face": "each element's outermost atom lies at a depth of 0.0 Å for P, 0.6 Å for In and 2.1 Å for Al", "note": "The lattice lengths are the unstrained crystal's, and the bare levels the strained film's.", "hse06_gap_eV": 2.19, "r2scan_rvv10_gap_without_spin_orbit_coupling_eV": 1.84, "spin_orbit_coupling_included": true, "bare_ionisation_energy_eV": 5.75, "bare_electron_affinity_eV": 3.56}, "fit": "6 cells of AlInP₂(100) on 3 of Ba₂ZnAs₂(010), with [011] along [100], in 135.1 Å² and 240 atoms; the film is strained by +0.1% and −1.1% in the plane and +0.6% along its normal", "values": {"valence_offset_eV": -0.63, "conduction_offset_eV": 0.44, "work_of_separation_J_per_m2": 0.66, "shortest_distance_across_A": 2.87, "interface_dipole_eV": 2.17, "alignment": "straddling (type I), with the lower conduction edge in Ba₂ZnAs₂ and the higher valence edge in Ba₂ZnAs₂"}, "standard_errors": {}, "definitions": {"valence_offset_eV": "The film's valence edge less the substrate's.", "conduction_offset_eV": "The film's conduction edge less the substrate's.", "work_of_separation_J_per_m2": "The energy to part the interface into two relaxed slabs, with the film still strained.", "shortest_distance_across_A": "The shortest distance between an atom of the substrate and one of the film.", "interface_dipole_eV": "How far joining raises the film's levels against the substrate's, from where a common vacuum level puts them."}, "search": ["the learned potential PET-MAD, with D3's dispersion, relaxed 32 placings of 2 pairs of endings, and has a work of separation of 0.66 J/m² for this one", "Ba₂ZnAs₂ ends, before relaxing and in one cell of its face, in Ba₂, As₂ at 0.4 Å, Zn₂ at 1.9 Å", "AlInP₂ ends, before relaxing and in one cell of its face, in InP, AlP at 2.0 Å", "AlInP₂'s indices are on its ordered cell's axes, and its (100) is the (110) face of its parent zincblende"], "other_endings": ["in the same DFT with AlInP₂ ending in AlP, InP at 2.0 Å, which ranks 0.07 J/m² behind: valence offset −1.15 eV, conduction offset −0.08 eV, dipole +1.82 eV and work of separation 0.59 J/m², with a bare ionisation energy of 5.92 eV for AlInP₂ and Al–As nearest across (its joined cell's furthest atom, of Al, moved 0.76 Å)"], "bonding": "shortest distance across 2.87 Å (In–As, the film's atom first); contacts within 1.17 times their covalent radii and 0.7 Å of both atoms' shortest: In–As 3.0 per nm² at 2.87–2.91 Å, P–Ba 5.9 per nm² at 3.02–3.69 Å, In–Ba 1.5 per nm² at 3.50–3.61 Å", "structure": {"cell_A": [[0.0, 6.881, 0.0], [-19.629, 0.0, 0.0], [0.0, 0.0, 60.48]], "symbols": "Ba Ba As As Zn Zn As As Ba Ba Ba Ba As As Zn Zn As As Ba Ba Ba Ba As As Zn Zn As As Ba Ba Ba Ba As As Zn Zn As As Ba Ba Ba Ba As As Zn Zn As As Ba Ba Ba Ba As As Zn Zn As As Ba Ba Ba Ba As As Zn Zn As As Ba Ba Ba Ba As As Zn Zn As As Ba Ba Ba Ba As As Zn Zn As As Ba Ba Ba Ba As As Zn Zn As As Ba Ba Ba Ba As As Zn Zn As As Ba Ba Ba Ba As As Zn Zn As As Ba Ba Al P In P Al P In P Al P In P Al P In P Al P In P Al P In P Al P In P Al P In P Al P In P Al P In P Al P In P Al P In P Al P In P Al P In P Al P In P Al P In P Al P In P Al P In P Al P In P Al P In P Al P In P Al P In P Al P In P Al P In P Al P In P Al P In P Al P In P Al P In P Al P In P Al P In P", "substrate_atoms": 120, "positions_from_the_learned_potential_A": [[-13.09, 5.43, 7.82], [-9.81, 1.46, 7.82], [-9.82, 4.83, 8.27], [-6.54, 2.06, 8.27], [-11.45, 3.45, 9.72], [-8.18, 3.45, 9.72], [-9.81, 2.05, 11.1], [-13.09, 4.84, 11.1], [-6.54, 1.34, 11.56], [-9.82, 5.55, 11.56], [-9.81, 2.1, 14.51], [-13.09, 4.78, 14.51], [-6.54, 1.39, 14.93], [-9.81, 5.5, 14.93], [-8.18, 6.88, 16.37], [-11.45, 6.88, 16.37], [-13.09, 5.5, 17.82], [-9.81, 1.39, 17.82], [-9.81, 4.78, 18.24], [-6.54, 2.1, 18.24], [-13.09, 5.54, 21.22], [-9.81, 1.34, 21.22], [-9.81, 4.83, 21.65], [-6.54, 2.06, 21.65], [-11.45, 3.44, 23.09], [-8.18, 3.44, 23.09], [-9.81, 2.06, 24.54], [-13.09, 4.83, 24.54], [-6.54, 1.34, 24.96], [-9.81, 5.54, 24.96], [-9.75, 1.9, 28.02], [-13.07, 4.57, 27.81], [-6.6, 1.33, 28.5], [-9.76, 5.26, 28.56], [-8.3, 6.57, 30.18], [-11.55, 6.62, 29.77], [-13.38, 5.28, 30.9], [-9.92, 1.03, 31.51], [-10.52, 4.45, 31.85], [-6.86, 2.23, 31.69], [-6.54, 5.43, 7.82], [-3.27, 1.46, 7.82], [-3.28, 4.83, 8.27], [-0.0, 2.06, 8.27], [-4.9, 3.45, 9.72], [-1.64, 3.45, 9.72], [-3.27, 2.05, 11.1], [-6.54, 4.84, 11.1], [-0.0, 1.34, 11.56], [-3.27, 5.55, 11.56], [-3.27, 2.1, 14.51], [-6.54, 4.78, 14.51], [-0.0, 1.39, 14.93], [-3.27, 5.5, 14.93], [-1.64, 6.88, 16.37], [-4.91, 6.88, 16.37], [-6.54, 5.5, 17.82], [-3.27, 1.39, 17.82], [-3.27, 4.78, 18.24], [-0.0, 2.1, 18.24], [-6.54, 5.54, 21.22], [-3.27, 1.34, 21.22], [-3.27, 4.83, 21.65], [-0.0, 2.06, 21.65], [-4.91, 3.44, 23.09], [-1.64, 3.44, 23.09], [-3.27, 2.06, 24.54], [-6.54, 4.83, 24.54], [-0.0, 1.34, 24.96], [-3.27, 5.54, 24.96], [-3.33, 2.21, 27.92], [-6.5, 4.86, 28.03], [-0.08, 1.57, 28.29], [-3.27, 5.7, 28.45], [-1.61, 0.23, 29.84], [-4.87, 0.17, 29.98], [-6.34, 5.59, 31.44], [-3.16, 1.72, 31.21], [-3.21, 4.94, 31.76], [-19.5, 2.28, 31.67], [-0.0, 5.43, 7.82], [-16.36, 1.46, 7.82], [-16.36, 4.83, 8.27], [-13.09, 2.06, 8.27], [-17.99, 3.45, 9.72], [-14.72, 3.45, 9.72], [-16.36, 2.05, 11.1], [-0.0, 4.84, 11.1], [-13.09, 1.34, 11.56], [-16.36, 5.55, 11.56], [-16.36, 2.1, 14.51], [-19.63, 4.78, 14.51], [-13.09, 1.39, 14.93], [-16.36, 5.5, 14.93], [-14.72, 6.88, 16.37], [-17.99, 6.88, 16.37], [-19.63, 5.5, 17.82], [-16.36, 1.39, 17.82], [-16.36, 4.78, 18.24], [-13.09, 2.1, 18.24], [-19.63, 5.54, 21.22], [-16.36, 1.34, 21.22], [-16.36, 4.83, 21.65], [-13.09, 2.06, 21.65], [-17.99, 3.44, 23.09], [-14.72, 3.44, 23.09], [-16.36, 2.06, 24.54], [-19.63, 4.83, 24.54], [-13.09, 1.34, 24.96], [-16.36, 5.54, 24.96], [-16.45, 2.2, 27.81], [-0.12, 4.88, 27.88], [-12.99, 1.21, 28.28], [-16.57, 5.49, 28.19], [-14.87, 6.79, 29.45], [-18.08, 0.13, 29.63], [-19.62, 5.79, 31.24], [-16.42, 1.38, 30.92], [-16.44, 4.87, 31.53], [-13.39, 1.59, 31.68], [-6.32, 0.76, 51.98], [-5.27, 5.66, 52.66], [-6.09, 4.52, 50.52], [-5.34, 2.11, 50.35], [-6.11, 1.05, 48.36], [-5.22, 5.72, 48.42], [-6.11, 4.51, 46.38], [-5.36, 2.1, 46.38], [-6.1, 1.06, 44.37], [-5.2, 5.74, 44.37], [-6.11, 4.51, 42.36], [-5.36, 2.1, 42.36], [-6.1, 1.06, 40.34], [-5.2, 5.74, 40.34], [-6.07, 4.58, 38.26], [-5.35, 2.17, 38.39], [-6.07, 1.24, 36.35], [-5.18, 5.9, 36.27], [-6.2, 4.82, 34.22], [-5.46, 2.34, 34.39], [-9.59, 3.05, 51.98], [-8.54, 1.07, 52.66], [-9.36, 6.81, 50.52], [-8.61, 4.41, 50.35], [-9.38, 3.34, 48.36], [-8.49, 1.14, 48.42], [-9.38, 6.8, 46.38], [-8.63, 4.39, 46.38], [-9.37, 3.35, 44.37], [-8.47, 1.15, 44.37], [-9.38, 6.8, 42.36], [-8.63, 4.39, 42.36], [-9.37, 3.35, 40.34], [-8.47, 1.15, 40.34], [-9.32, 6.87, 38.26], [-8.6, 4.45, 38.38], [-9.24, 3.47, 36.34], [-8.47, 1.24, 36.21], [-9.52, 0.06, 34.19], [-8.67, 4.5, 34.31], [-16.13, 0.76, 51.98], [-15.08, 5.66, 52.66], [-15.91, 4.52, 50.52], [-15.16, 2.11, 50.35], [-15.92, 1.05, 48.36], [-15.04, 5.72, 48.42], [-15.92, 4.51, 46.38], [-15.18, 2.1, 46.38], [-15.91, 1.06, 44.37], [-15.02, 5.74, 44.37], [-15.92, 4.51, 42.36], [-15.18, 2.1, 42.36], [-15.91, 1.06, 40.34], [-15.02, 5.74, 40.34], [-16.0, 4.46, 38.45], [-15.21, 2.07, 38.33], [-16.01, 1.0, 36.33], [-14.97, 5.76, 36.5], [-16.04, 4.13, 35.06], [-15.14, 1.97, 34.36], [-12.86, 5.35, 51.98], [-11.81, 3.36, 52.66], [-12.63, 2.23, 50.52], [-11.89, 6.7, 50.35], [-12.65, 5.64, 48.36], [-11.76, 3.43, 48.42], [-12.65, 2.21, 46.38], [-11.9, 6.69, 46.38], [-12.64, 5.65, 44.37], [-11.75, 3.45, 44.37], [-12.65, 2.21, 42.36], [-11.9, 6.69, 42.36], [-12.64, 5.65, 40.34], [-11.75, 3.45, 40.34], [-12.67, 2.2, 38.42], [-11.86, 6.7, 38.38], [-12.59, 5.66, 36.39], [-11.63, 3.51, 36.46], [-12.79, 1.86, 35.12], [-12.03, 6.56, 34.32], [-19.4, 3.05, 51.98], [-18.35, 1.07, 52.66], [-19.18, 6.81, 50.52], [-18.43, 4.41, 50.35], [-19.2, 3.34, 48.36], [-18.31, 1.14, 48.42], [-19.19, 6.8, 46.38], [-18.45, 4.39, 46.38], [-19.18, 3.35, 44.37], [-18.29, 1.15, 44.37], [-19.19, 6.8, 42.36], [-18.45, 4.39, 42.36], [-19.18, 3.35, 40.34], [-18.29, 1.15, 40.34], [-19.19, 6.76, 38.29], [-18.5, 4.3, 38.29], [-19.24, 3.17, 36.27], [-18.37, 0.95, 36.11], [-19.34, 6.34, 34.09], [-18.36, 4.06, 34.26], [-3.04, 5.35, 51.98], [-2.0, 3.36, 52.66], [-2.82, 2.23, 50.52], [-2.07, 6.7, 50.35], [-2.84, 5.64, 48.36], [-1.95, 3.43, 48.42], [-2.84, 2.21, 46.38], [-2.09, 6.69, 46.38], [-2.83, 5.65, 44.37], [-1.93, 3.45, 44.37], [-2.84, 2.21, 42.36], [-2.09, 6.69, 42.36], [-2.83, 5.65, 40.34], [-1.93, 3.45, 40.34], [-2.8, 2.2, 38.26], [-2.08, 6.65, 38.36], [-2.81, 5.56, 36.37], [-1.98, 3.31, 36.11], [-3.06, 1.84, 34.11], [-2.17, 6.43, 34.35]], "relaxed_positions_A": [[-13.09, 5.43, 7.82], [-9.81, 1.46, 7.82], [-9.82, 4.83, 8.27], [-6.54, 2.06, 8.27], [-11.45, 3.45, 9.72], [-8.18, 3.45, 9.72], [-9.81, 2.05, 11.1], [-13.09, 4.84, 11.1], [-6.54, 1.34, 11.56], [-9.82, 5.55, 11.56], [-9.81, 2.1, 14.51], [-13.09, 4.78, 14.51], [-6.54, 1.39, 14.93], [-9.81, 5.5, 14.93], [-8.18, 6.88, 16.37], [-11.45, 6.88, 16.37], [-13.09, 5.5, 17.82], [-9.81, 1.39, 17.82], [-9.81, 4.78, 18.24], [-6.54, 2.1, 18.24], [-13.09, 5.54, 21.22], [-9.81, 1.34, 21.22], [-9.81, 4.83, 21.65], [-6.54, 2.06, 21.65], [-11.45, 3.44, 23.09], [-8.18, 3.44, 23.09], [-9.81, 2.06, 24.54], [-13.09, 4.83, 24.54], [-6.54, 1.34, 24.96], [-9.81, 5.54, 24.96], [-9.78, 1.9, 28.01], [-13.09, 4.59, 27.84], [-6.61, 1.32, 28.49], [-9.78, 5.29, 28.5], [-8.29, 6.63, 30.11], [-11.55, 6.64, 29.78], [-13.34, 5.27, 30.94], [-9.91, 1.04, 31.53], [-10.39, 4.46, 31.77], [-6.78, 2.16, 31.73], [-6.54, 5.43, 7.82], [-3.27, 1.46, 7.82], [-3.28, 4.83, 8.27], [-0.0, 2.06, 8.27], [-4.9, 3.45, 9.72], [-1.64, 3.45, 9.72], [-3.27, 2.05, 11.1], [-6.54, 4.84, 11.1], [-0.0, 1.34, 11.56], [-3.27, 5.55, 11.56], [-3.27, 2.1, 14.51], [-6.54, 4.78, 14.51], [0.0, 1.39, 14.93], [-3.27, 5.5, 14.93], [-1.64, 6.88, 16.37], [-4.91, 6.88, 16.37], [-6.54, 5.5, 17.82], [-3.27, 1.39, 17.82], [-3.27, 4.78, 18.24], [0.0, 2.1, 18.24], [-6.54, 5.54, 21.22], [-3.27, 1.34, 21.22], [-3.27, 4.83, 21.65], [0.0, 2.06, 21.65], [-4.91, 3.44, 23.09], [-1.64, 3.44, 23.09], [-3.27, 2.06, 24.54], [-6.54, 4.83, 24.54], [0.0, 1.34, 24.96], [-3.27, 5.54, 24.96], [-3.32, 2.19, 27.95], [-6.51, 4.82, 28.06], [-0.07, 1.56, 28.29], [-3.27, 5.68, 28.45], [-1.61, 0.22, 29.85], [-4.89, 0.13, 29.95], [-6.38, 5.54, 31.43], [-3.17, 1.74, 31.21], [-3.21, 4.96, 31.77], [-19.48, 2.28, 31.66], [-0.0, 5.43, 7.82], [-16.36, 1.46, 7.82], [-16.36, 4.83, 8.27], [-13.09, 2.06, 8.27], [-17.99, 3.45, 9.72], [-14.72, 3.45, 9.72], [-16.36, 2.05, 11.1], [-0.0, 4.84, 11.1], [-13.09, 1.34, 11.56], [-16.36, 5.55, 11.56], [-16.36, 2.1, 14.51], [-19.63, 4.78, 14.51], [-13.09, 1.39, 14.93], [-16.36, 5.5, 14.93], [-14.72, 6.88, 16.37], [-17.99, 6.88, 16.37], [-19.63, 5.5, 17.82], [-16.36, 1.39, 17.82], [-16.36, 4.78, 18.24], [-13.09, 2.1, 18.24], [-19.63, 5.54, 21.22], [-16.36, 1.34, 21.22], [-16.36, 4.83, 21.65], [-13.09, 2.06, 21.65], [-17.99, 3.44, 23.09], [-14.72, 3.44, 23.09], [-16.36, 2.06, 24.54], [-19.63, 4.83, 24.54], [-13.09, 1.34, 24.96], [-16.36, 5.54, 24.96], [-16.43, 2.19, 27.84], [-0.1, 4.89, 27.92], [-13.0, 1.24, 28.29], [-16.53, 5.49, 28.2], [-14.83, 6.79, 29.48], [-18.06, 0.12, 29.64], [-19.6, 5.78, 31.26], [-16.41, 1.38, 30.96], [-16.42, 4.88, 31.53], [-13.37, 1.62, 31.69], [-6.33, 0.75, 52.0], [-5.28, 5.65, 52.68], [-6.1, 4.51, 50.53], [-5.36, 2.11, 50.36], [-6.12, 1.04, 48.38], [-5.23, 5.72, 48.44], [-6.12, 4.5, 46.4], [-5.37, 2.09, 46.4], [-6.11, 1.05, 44.38], [-5.21, 5.73, 44.38], [-6.12, 4.5, 42.37], [-5.37, 2.09, 42.37], [-6.11, 1.05, 40.36], [-5.21, 5.73, 40.36], [-6.08, 4.57, 38.28], [-5.35, 2.16, 38.41], [-6.08, 1.23, 36.37], [-5.2, 5.89, 36.28], [-6.21, 4.82, 34.22], [-5.45, 2.34, 34.43], [-9.6, 3.04, 52.0], [-8.55, 1.06, 52.68], [-9.37, 6.8, 50.53], [-8.63, 4.4, 50.36], [-9.39, 3.33, 48.38], [-8.5, 1.13, 48.44], [-9.39, 6.79, 46.4], [-8.64, 4.38, 46.4], [-9.38, 3.34, 44.38], [-8.49, 1.15, 44.38], [-9.39, 6.79, 42.37], [-8.64, 4.38, 42.37], [-9.38, 3.34, 40.36], [-8.49, 1.15, 40.36], [-9.34, 6.86, 38.27], [-8.6, 4.44, 38.4], [-9.25, 3.47, 36.35], [-8.47, 1.24, 36.23], [-9.52, 0.06, 34.19], [-8.69, 4.49, 34.32], [-16.14, 0.75, 52.0], [-15.09, 5.65, 52.68], [-15.92, 4.51, 50.53], [-15.17, 2.11, 50.36], [-15.94, 1.04, 48.38], [-15.05, 5.72, 48.44], [-15.93, 4.5, 46.4], [-15.19, 2.09, 46.4], [-15.93, 1.05, 44.38], [-15.03, 5.73, 44.38], [-15.93, 4.5, 42.37], [-15.19, 2.09, 42.37], [-15.93, 1.05, 40.36], [-15.03, 5.73, 40.36], [-15.99, 4.46, 38.45], [-15.21, 2.06, 38.35], [-16.02, 1.01, 36.34], [-14.98, 5.77, 36.49], [-16.04, 4.13, 35.04], [-15.15, 1.95, 34.36], [-12.87, 5.34, 52.0], [-11.82, 3.36, 52.68], [-12.65, 2.22, 50.53], [-11.9, 6.69, 50.36], [-12.67, 5.63, 48.38], [-11.78, 3.42, 48.44], [-12.66, 2.2, 46.4], [-11.92, 6.68, 46.4], [-12.65, 5.64, 44.38], [-11.76, 3.44, 44.38], [-12.66, 2.2, 42.37], [-11.92, 6.68, 42.37], [-12.65, 5.64, 40.36], [-11.76, 3.44, 40.36], [-12.68, 2.2, 38.42], [-11.87, 6.7, 38.39], [-12.6, 5.68, 36.38], [-11.64, 3.53, 36.47], [-12.8, 1.87, 35.13], [-12.04, 6.57, 34.3], [-19.41, 3.04, 52.0], [-18.36, 1.06, 52.68], [-19.19, 6.8, 50.53], [-18.44, 4.4, 50.36], [-19.21, 3.33, 48.38], [-18.32, 1.13, 48.44], [-19.2, 6.79, 46.4], [-18.46, 4.38, 46.4], [-19.2, 3.34, 44.38], [-18.3, 1.15, 44.38], [-19.2, 6.79, 42.37], [-18.46, 4.38, 42.37], [-19.2, 3.34, 40.36], [-18.3, 1.15, 40.36], [-19.19, 6.75, 38.29], [-18.5, 4.3, 38.3], [-19.25, 3.19, 36.28], [-18.38, 0.96, 36.12], [-19.35, 6.35, 34.11], [-18.37, 4.05, 34.26], [-3.06, 5.34, 52.0], [-2.01, 3.36, 52.68], [-2.83, 2.22, 50.53], [-2.08, 6.69, 50.36], [-2.85, 5.63, 48.38], [-1.96, 3.42, 48.44], [-2.85, 2.2, 46.4], [-2.1, 6.68, 46.4], [-2.84, 5.64, 44.38], [-1.94, 3.44, 44.38], [-2.85, 2.2, 42.37], [-2.1, 6.68, 42.37], [-2.84, 5.64, 40.36], [-1.94, 3.44, 40.36], [-2.81, 2.19, 38.27], [-2.09, 6.64, 38.37], [-2.82, 5.55, 36.39], [-1.98, 3.31, 36.12], [-3.05, 1.84, 34.09], [-2.19, 6.42, 34.36]], "largest_force_eV_per_A": 0.043}, "run_times": ["structure search with the learned potential PET-MAD and D3 (240 atoms): 439 s on 16 vCPUs (AMD EPYC).", "r²SCAN+rVV10 potentials and edges of a bulk crystal in our DFT code, 2 runs (4 to 10 atoms): 5 to 11 s each on 16 vCPUs (AMD EPYC).", "HSE06 band edges of a bulk crystal in our DFT code, 2 runs (4 to 10 atoms): 7 to 13 s each on 16 vCPUs (AMD EPYC).", "r²SCAN+rVV10 relaxation of a slab in our DFT code, 5 runs (120 to 240 atoms): 60 to 1,338 s each on 16 vCPUs (AMD EPYC, Intel Xeon).", "r²SCAN+rVV10 single point of a slab in our DFT code, 2 runs (240 atoms): 287 to 431 s each on 60 vCPUs (AMD EPYC, Intel Xeon).", "r²SCAN+rVV10 single point of a slab in our DFT code, 3 runs (120 atoms): 109 to 208 s each on 16 vCPUs (AMD EPYC)."]}